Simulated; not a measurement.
{"formula": "CaNiGa3", "space_group": "Cmcm", "property": "Bader charges", "method": {"name": "r²SCAN, with Bader's analysis of the density", "program": "our DFT code", "known_error": "In our tests on over 100 crystals, our DFT code's and VASP's mean charges of an element differed by 0.01 e in the median, and by about 0.3 e at most, in perchlorates, where our DFT code's match a calculation with all the electrons."}, "notes": ["Sites are numbered by element in the order of the structure's list, and are given only where an element's atoms differ by 0.05 e or more.", "A Bader charge is not an oxidation state: in a salt it's usually smaller, and in an alloy it also counts how the atoms share the space.", "Our own script averages the atoms' charges, and gives any maximum of the density on a bond between two like atoms of a non-metal or metalloid to those atoms.", "Electrons between the atoms, as in an electride, count as an atom's unless the density has a maximum there."], "structure": {"cell": {"a": 6.171, "b": 9.943, "c": 5.758}, "sites": [["Ca", "4c", 0, 0.2356, 0.25], ["Ni", "4c", 0, 0.9064, 0.25], ["Ga", "4c", 0, 0.6723, 0.25], ["Ga", "8e", 0.2725, 0, 0]], "relaxed_in": "r²SCAN", "starting_structure": "a guess, made by putting other elements into a known structure and scaling its cell"}, "values": {"mean_charges_e": {"Ca": 1.38, "Ni": -0.62, "Ga": -0.25}, "charges_of_unlike_sites_e": {"Ga1": -0.45, "Ga2": -0.15}, "mean_basin_volumes_Å3": {"Ca": 13.7, "Ni": 17.0, "Ga": 19.2}}, "ground_state": {"method": "r²SCAN", "program": "our DFT code", "energy_above_hull_meV_per_atom": 33, "magnetic_order": "none"}, "run_times": {"this_property": ["Our DFT code, r²SCAN single point with Bader charges (10 atoms, 480 k-points): 35 s on 4 vCPUs (AMD EPYC)."]}}